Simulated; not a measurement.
{"material": "Fm-3m CaO(100) on I-42d CdGeAs₂(110)", "family": "junctions of semiconductors and insulators", "design": {"substrate": "CdGeAs2", "film": "CaO", "fit": 1}, "method": "One abrupt interface between two stoichiometric slabs in vacuum, at 0 K, with the film strained to the substrate. Indices are on the axes of each space group's standard setting. Each crystal was relaxed beforehand in r²SCAN+rVV10 in VASP. The learned potential PET-MAD ranked its faces and endings, and with D3 chose the arrangement, and but for magnetic metals and some other magnets set the film's thinning and inner displacements and each slab's far face, which DFT holds as they are. r²SCAN+rVV10 in our DFT code (PAW, 480 eV, dipole correction) relaxed up to 6 Å on each side of the interface, and the same atoms of each slab alone, for up to three pairs of endings. The values are those of the pair with the highest work of separation less the cost of its two cuts, which is the potential's less what the bare slabs gain in DFT. Band edges are those of the unstrained bulk crystals in HSE06, plus any spin–orbit shift from r²SCAN in VASP, lined up by the atoms' potentials in each slab's middle, and followed to the interface along any field there.", "check_against_measurements": {"summary": "The valence offsets were compared with published measurements on 103 pairs, whatever face was measured, and the conduction offsets on 40, many of them derived from measured gaps. They were 0.91 and 0.93 eV off (root mean square). Half of the valence offsets were within 0.38 eV, but 19 missed by over 1 eV, and the worst by 3.9 eV. Sorted afterwards, those with a face that is said to be made neutral by a partly filled plane, or with a warning of a field, did no better than predicting no change, and those with a gap of over 6 eV were about 1.2 eV off. The work and the dipole are unchecked. About a fifth of the library was added after this comparison: most of its magnets, ordered alloys and semimetals, every crystal of over 24 atoms, and those with Pr, Nd or a noble gas.", "properties": {"valence offset": {"bar": "missed, with a mean error in a change of 0.92 eV, against a bar of 0.35 and 1.76 for predicting no change", "least_change_taken_as_resolved": "0.95 eV"}, "conduction offset": {"bar": "missed, with a mean error in a change of 0.70 eV, against a bar of 0.35 and 1.42 for predicting no change", "least_change_taken_as_resolved": "0.95 eV"}}}, "known_limit": "Our DFT code often warns that a k-mesh, which is shifted off Γ, lacks the crystal's symmetry. For 107 bulk crystals with that warning, the HSE06 gaps were within 0.1 eV of VASP's. Its effect on the slabs is untested.", "warnings": ["Nothing tests how far the two crystals would react in time, or whether this interface could be grown. Other faces, endings or oxygen contents can give very different values."], "substrate": {"formula": "CdGeAs2", "space_group": "I-42d", "lattice_lengths_A": [5.96, 5.96, 11.266], "face": "(110)", "cells_in_the_ending": 1, "outer_planes_before_relaxing": "CdGeAs₂, CdGeAs₂ at 2.2 Å", "on_the_relaxed_bare_face": "each element's outermost atom lies at a depth of 0.0 Å for As, 0.9 Å for Cd and 1.0 Å for Ge", "hse06_gap_eV": 0.45, "r2scan_rvv10_gap_without_spin_orbit_coupling_eV": 0.15, "spin_orbit_coupling_included": true, "bare_ionisation_energy_eV": 5.08, "bare_electron_affinity_eV": 4.63}, "film": {"formula": "CaO", "space_group": "Fm-3m", "lattice_lengths_A": [4.793, 4.793, 4.793], "face": "(100)", "cells_in_the_ending": 1, "outer_planes_before_relaxing": "CaO, CaO at 2.4 Å", "on_the_relaxed_bare_face": "each element's outermost atom lies at a depth of 0.0 Å for Ca and 0.0 Å for O", "note": "The lattice lengths are the unstrained crystal's, and the bare levels the strained film's.", "hse06_gap_eV": 5.31, "r2scan_rvv10_gap_without_spin_orbit_coupling_eV": 4.16, "spin_orbit_coupling_included": false, "bare_ionisation_energy_eV": 5.33, "bare_electron_affinity_eV": 0.02}, "fit": "8 cells of CaO(100) on 2 of CdGeAs₂(110), with [01-1] along [1-11], in 95.0 Å² and 216 atoms; the film is strained by +4.4% and −1.0% in the plane and −0.6% along its normal", "values": {"valence_offset_eV": -1.82, "conduction_offset_eV": 3.04, "work_of_separation_J_per_m2": 0.45, "shortest_distance_across_A": 1.9, "interface_dipole_eV": -1.57, "alignment": "straddling (type I), with the lower conduction edge in CdGeAs₂ and the higher valence edge in CdGeAs₂"}, "standard_errors": {}, "definitions": {"valence_offset_eV": "The film's valence edge less the substrate's.", "conduction_offset_eV": "The film's conduction edge less the substrate's.", "work_of_separation_J_per_m2": "The energy to part the interface into two relaxed slabs, with the film still strained.", "shortest_distance_across_A": "The shortest distance between an atom of the substrate and one of the film.", "interface_dipole_eV": "How far joining raises the film's levels against the substrate's, from where a common vacuum level puts them."}, "search": ["the learned potential PET-MAD, with D3's dispersion, relaxed 32 placings, and has a work of separation of 0.49 J/m² for this one", "CdGeAs₂ ends, before relaxing and in one cell of its face, in CdGeAs₂, CdGeAs₂ at 2.2 Å", "CaO ends, before relaxing and in one cell of its face, in CaO, CaO at 2.4 Å"], "other_endings": [], "bonding": "shortest distance across 1.90 Å (O–As, the film's atom first); contacts within 1.17 times their covalent radii and 0.7 Å of both atoms' shortest: O–As 1.1 per nm² at 1.90 Å, Ca–As 4.2 per nm² at 3.24–3.42 Å, Ca–Cd 1.1 per nm² at 3.46 Å", "structure": {"cell_A": [[7.035, 0.0, 0.0], [3.064, 13.498, 0.0], [0.0, 0.0, 56.0]], "symbols": "As Cd Ge As As Cd Ge As As Cd Ge As As Cd Ge As As Cd Ge As As Cd Ge As As Cd Ge As As Cd Ge As As Cd Ge As As Cd Ge As As Cd Ge As As Cd Ge As As Cd Ge As As Cd Ge As As Cd Ge As As Cd Ge As As Cd Ge As As Cd Ge As As Cd Ge As As Cd Ge As As Cd Ge As As Cd Ge As Ca O Ca O Ca O Ca O Ca O Ca O Ca O Ca O Ca O Ca O Ca O Ca O Ca O Ca O Ca O Ca O Ca O Ca O Ca O Ca O Ca O Ca O Ca O Ca O Ca O Ca O Ca O Ca O Ca O Ca O Ca O Ca O Ca O Ca O Ca O Ca O Ca O Ca O Ca O Ca O Ca O Ca O Ca O Ca O Ca O Ca O Ca O Ca O Ca O Ca O Ca O Ca O Ca O Ca O Ca O Ca O Ca O Ca O Ca O Ca O Ca O Ca O Ca O Ca O", "substrate_atoms": 88, "positions_from_the_learned_potential_A": [[2.6, 6.12, 7.42], [2.2, 3.68, 8.29], [6.55, 0.16, 8.34], [6.84, 2.53, 7.84], [6.13, 5.86, 9.84], [6.67, 13.47, 9.86], [6.01, 3.42, 9.95], [3.71, 2.6, 10.14], [7.2, 2.64, 11.96], [0.01, 0.01, 12.1], [2.5, 3.36, 12.1], [2.59, 5.81, 12.18], [3.58, 2.43, 14.07], [6.04, 3.37, 14.19], [3.52, 0.0, 14.19], [6.25, 6.0, 14.31], [2.73, 6.0, 16.17], [2.52, 3.37, 16.3], [7.03, 0.0, 16.3], [7.1, 2.43, 16.42], [6.1, 5.81, 18.28], [3.52, 0.0, 18.4], [6.04, 3.37, 18.4], [3.72, 2.63, 18.52], [7.24, 2.63, 20.39], [7.03, 0.0, 20.51], [2.52, 3.37, 20.51], [2.59, 5.81, 20.63], [3.58, 2.43, 22.5], [6.04, 3.37, 22.62], [3.52, 0.0, 22.62], [6.25, 6.0, 22.74], [2.74, 5.98, 24.61], [2.58, 3.32, 24.76], [7.02, 0.07, 24.67], [7.11, 2.5, 24.86], [6.09, 5.85, 26.69], [6.65, 13.17, 26.89], [6.0, 3.38, 26.86], [3.76, 2.38, 27.02], [7.17, 2.84, 28.96], [6.78, 0.2, 28.61], [2.34, 3.71, 28.43], [2.41, 5.91, 29.2], [7.64, 12.87, 7.42], [7.25, 10.42, 8.29], [4.57, 6.91, 8.34], [4.85, 9.28, 7.84], [4.15, 12.61, 9.84], [1.62, 6.72, 9.86], [4.02, 10.17, 9.95], [8.76, 9.35, 10.14], [5.22, 9.39, 11.96], [5.06, 6.76, 12.1], [7.55, 10.11, 12.1], [7.64, 12.56, 12.18], [8.63, 9.18, 14.07], [4.06, 10.12, 14.19], [8.57, 6.75, 14.19], [4.26, 12.75, 14.31], [7.78, 12.75, 16.17], [7.57, 10.12, 16.3], [5.05, 6.75, 16.3], [5.11, 9.18, 16.42], [4.12, 12.56, 18.28], [8.57, 6.75, 18.4], [4.06, 10.12, 18.4], [8.77, 9.38, 18.52], [5.26, 9.38, 20.39], [5.05, 6.75, 20.51], [7.57, 10.12, 20.51], [7.64, 12.56, 20.63], [8.63, 9.18, 22.5], [4.06, 10.12, 22.62], [8.57, 6.75, 22.62], [4.26, 12.75, 22.74], [7.81, 12.72, 24.57], [7.63, 10.05, 24.77], [5.05, 6.8, 24.7], [5.1, 9.24, 24.87], [4.08, 12.61, 26.65], [8.56, 6.75, 26.81], [3.95, 10.17, 26.85], [8.69, 9.4, 27.1], [5.08, 9.74, 28.98], [4.67, 7.1, 28.5], [7.21, 10.96, 28.33], [7.92, 12.58, 30.03], [8.2, 12.4, 48.58], [6.49, 10.71, 48.56], [6.49, 10.71, 46.24], [8.19, 12.4, 46.23], [8.2, 12.4, 43.87], [6.49, 10.71, 43.87], [6.49, 10.71, 41.49], [8.2, 12.4, 41.49], [8.2, 12.4, 39.1], [6.49, 10.71, 39.1], [6.49, 10.71, 36.72], [8.2, 12.4, 36.72], [8.2, 12.39, 34.34], [6.51, 10.73, 34.32], [6.42, 10.62, 31.94], [8.29, 12.33, 31.91], [4.68, 12.4, 48.58], [2.98, 10.71, 48.56], [2.98, 10.71, 46.24], [4.68, 12.4, 46.23], [4.68, 12.4, 43.87], [2.98, 10.71, 43.87], [2.98, 10.71, 41.49], [4.68, 12.4, 41.49], [4.68, 12.4, 39.1], [2.98, 10.71, 39.1], [2.98, 10.71, 36.72], [4.68, 12.4, 36.72], [4.68, 12.39, 34.32], [2.96, 10.73, 34.33], [3.08, 10.63, 31.9], [4.66, 12.42, 32.05], [1.5, 2.28, 48.58], [6.83, 0.59, 48.56], [6.83, 0.59, 46.24], [1.5, 2.28, 46.23], [1.5, 2.28, 43.87], [6.83, 0.59, 43.87], [6.83, 0.59, 41.49], [1.5, 2.28, 41.49], [1.5, 2.28, 39.1], [6.83, 0.59, 39.1], [6.83, 0.59, 36.72], [1.5, 2.28, 36.72], [1.49, 2.31, 34.36], [6.82, 0.58, 34.33], [6.88, 0.68, 32.0], [1.51, 2.29, 32.07], [5.02, 2.28, 48.58], [3.32, 0.59, 48.56], [3.32, 0.59, 46.24], [5.02, 2.28, 46.23], [5.02, 2.28, 43.87], [3.32, 0.59, 43.87], [3.32, 0.59, 41.49], [5.02, 2.28, 41.49], [5.02, 2.28, 39.1], [3.32, 0.59, 39.1], [3.32, 0.59, 36.72], [5.02, 2.28, 36.72], [5.0, 2.29, 34.34], [3.33, 0.57, 34.33], [3.2, 0.69, 31.96], [5.0, 2.26, 32.07], [1.39, 5.65, 48.58], [6.72, 3.96, 48.56], [6.72, 3.96, 46.24], [1.39, 5.65, 46.23], [1.39, 5.65, 43.87], [6.72, 3.97, 43.87], [6.72, 3.97, 41.49], [1.39, 5.65, 41.49], [1.39, 5.65, 39.1], [6.72, 3.97, 39.1], [6.72, 3.97, 36.72], [1.39, 5.65, 36.72], [1.38, 5.65, 34.37], [6.71, 3.95, 34.37], [6.69, 3.99, 31.94], [1.36, 5.64, 32.14], [4.9, 5.65, 48.58], [3.2, 3.96, 48.56], [3.2, 3.96, 46.24], [4.9, 5.65, 46.23], [4.9, 5.65, 43.87], [3.2, 3.97, 43.87], [3.2, 3.97, 41.49], [4.9, 5.65, 41.49], [4.9, 5.65, 39.1], [3.2, 3.97, 39.1], [3.2, 3.97, 36.72], [4.9, 5.65, 36.72], [4.91, 5.65, 34.35], [3.2, 3.96, 34.36], [3.19, 4.01, 31.98], [4.92, 5.65, 32.06], [8.31, 9.02, 48.58], [6.61, 7.34, 48.56], [6.61, 7.34, 46.24], [8.31, 9.03, 46.23], [8.31, 9.03, 43.87], [6.61, 7.34, 43.87], [6.61, 7.34, 41.49], [8.31, 9.03, 41.49], [8.31, 9.03, 39.1], [6.61, 7.34, 39.1], [6.61, 7.34, 36.72], [8.31, 9.03, 36.72], [8.32, 9.03, 34.32], [6.61, 7.35, 34.37], [6.64, 7.31, 31.99], [8.31, 9.02, 32.04], [4.79, 9.02, 48.58], [3.09, 7.34, 48.56], [3.09, 7.34, 46.24], [4.79, 9.03, 46.23], [4.79, 9.03, 43.87], [3.09, 7.34, 43.87], [3.09, 7.34, 41.49], [4.79, 9.03, 41.49], [4.79, 9.03, 39.1], [3.09, 7.34, 39.1], [3.09, 7.34, 36.72], [4.79, 9.03, 36.72], [4.8, 9.0, 34.36], [3.09, 7.34, 34.37], [3.09, 7.31, 31.99], [4.8, 8.99, 32.11]], "relaxed_positions_A": [[2.6, 6.12, 7.42], [2.2, 3.68, 8.29], [6.55, 0.16, 8.34], [6.84, 2.53, 7.84], [6.13, 5.86, 9.84], [6.67, 13.47, 9.86], [6.01, 3.42, 9.95], [3.71, 2.6, 10.14], [7.2, 2.64, 11.96], [0.01, 0.01, 12.1], [2.5, 3.36, 12.1], [2.59, 5.81, 12.18], [3.58, 2.43, 14.07], [6.04, 3.37, 14.19], [3.52, 0.0, 14.19], [6.25, 6.0, 14.31], [2.73, 6.0, 16.17], [2.52, 3.37, 16.3], [7.03, 0.0, 16.3], [7.1, 2.43, 16.42], [6.1, 5.81, 18.28], [3.52, 0.0, 18.4], [6.04, 3.37, 18.4], [3.72, 2.63, 18.52], [7.24, 2.63, 20.39], [7.03, 0.0, 20.51], [2.52, 3.37, 20.51], [2.59, 5.81, 20.63], [3.58, 2.43, 22.5], [6.04, 3.37, 22.62], [3.52, 0.0, 22.62], [6.25, 6.0, 22.74], [2.74, 5.97, 24.6], [2.56, 3.31, 24.76], [7.03, 0.04, 24.68], [7.09, 2.48, 24.86], [6.07, 5.83, 26.7], [6.7, 13.15, 26.98], [6.01, 3.38, 26.86], [3.76, 2.39, 26.99], [7.16, 2.82, 28.94], [6.78, 0.16, 28.6], [2.32, 3.72, 28.37], [2.38, 5.87, 29.23], [7.64, 12.87, 7.42], [7.25, 10.42, 8.29], [4.57, 6.91, 8.34], [4.85, 9.28, 7.84], [4.15, 12.61, 9.84], [1.62, 6.72, 9.86], [4.02, 10.17, 9.95], [8.76, 9.35, 10.14], [5.22, 9.39, 11.96], [5.06, 6.76, 12.1], [7.55, 10.11, 12.1], [7.64, 12.56, 12.18], [8.63, 9.18, 14.07], [4.06, 10.12, 14.19], [8.57, 6.75, 14.19], [4.26, 12.75, 14.31], [7.78, 12.75, 16.17], [7.57, 10.12, 16.3], [5.05, 6.75, 16.3], [5.11, 9.18, 16.42], [4.12, 12.56, 18.28], [8.57, 6.75, 18.4], [4.06, 10.12, 18.4], [8.77, 9.38, 18.52], [5.26, 9.38, 20.39], [5.05, 6.75, 20.51], [7.57, 10.12, 20.51], [7.64, 12.56, 20.63], [8.63, 9.18, 22.5], [4.06, 10.12, 22.62], [8.57, 6.75, 22.62], [4.26, 12.75, 22.74], [7.8, 12.73, 24.58], [7.62, 10.06, 24.77], [5.05, 6.78, 24.7], [5.1, 9.22, 24.86], [4.11, 12.58, 26.65], [8.56, 6.72, 26.82], [3.99, 10.13, 26.86], [8.73, 9.36, 27.07], [5.13, 9.7, 28.96], [4.65, 7.06, 28.55], [7.28, 10.88, 28.37], [7.85, 12.61, 30.03], [8.17, 12.42, 48.59], [6.47, 10.74, 48.56], [6.47, 10.74, 46.25], [8.17, 12.43, 46.24], [8.17, 12.43, 43.87], [6.47, 10.74, 43.87], [6.47, 10.74, 41.49], [8.17, 12.43, 41.49], [8.17, 12.43, 39.11], [6.47, 10.74, 39.11], [6.47, 10.74, 36.72], [8.17, 12.43, 36.72], [8.17, 12.42, 34.36], [6.48, 10.76, 34.31], [6.39, 10.64, 31.97], [8.24, 12.37, 31.87], [4.65, 12.42, 48.59], [2.95, 10.74, 48.56], [2.95, 10.74, 46.25], [4.65, 12.43, 46.24], [4.65, 12.43, 43.87], [2.95, 10.74, 43.87], [2.95, 10.74, 41.49], [4.65, 12.43, 41.49], [4.65, 12.43, 39.11], [2.95, 10.74, 39.11], [2.95, 10.74, 36.72], [4.65, 12.43, 36.72], [4.65, 12.42, 34.34], [2.93, 10.76, 34.32], [3.04, 10.66, 31.92], [4.62, 12.45, 32.05], [1.48, 2.3, 48.59], [6.81, 0.61, 48.56], [6.81, 0.61, 46.25], [1.47, 2.3, 46.24], [1.47, 2.3, 43.87], [6.81, 0.62, 43.87], [6.81, 0.62, 41.49], [1.47, 2.3, 41.49], [1.47, 2.3, 39.11], [6.81, 0.62, 39.11], [6.81, 0.62, 36.72], [1.47, 2.3, 36.72], [1.46, 2.34, 34.37], [6.79, 0.61, 34.33], [6.86, 0.7, 32.02], [1.49, 2.31, 32.06], [4.99, 2.3, 48.59], [3.29, 0.61, 48.56], [3.29, 0.61, 46.25], [4.99, 2.3, 46.24], [4.99, 2.3, 43.87], [3.29, 0.62, 43.87], [3.29, 0.62, 41.49], [4.99, 2.3, 41.49], [4.99, 2.3, 39.11], [3.29, 0.62, 39.11], [3.29, 0.62, 36.72], [4.99, 2.3, 36.72], [4.98, 2.31, 34.35], [3.3, 0.59, 34.33], [3.17, 0.72, 31.99], [4.98, 2.28, 32.06], [1.36, 5.68, 48.59], [6.69, 3.99, 48.56], [6.7, 3.99, 46.25], [1.36, 5.68, 46.24], [1.36, 5.68, 43.87], [6.69, 3.99, 43.87], [6.69, 3.99, 41.49], [1.36, 5.68, 41.49], [1.36, 5.68, 39.11], [6.69, 3.99, 39.11], [6.69, 3.99, 36.72], [1.36, 5.68, 36.72], [1.36, 5.68, 34.38], [6.69, 3.98, 34.35], [6.68, 4.02, 31.96], [1.34, 5.68, 32.13], [4.88, 5.68, 48.59], [3.18, 3.99, 48.56], [3.18, 3.99, 46.25], [4.88, 5.68, 46.24], [4.88, 5.68, 43.87], [3.18, 3.99, 43.87], [3.18, 3.99, 41.49], [4.88, 5.68, 41.49], [4.88, 5.68, 39.11], [3.18, 3.99, 39.11], [3.18, 3.99, 36.72], [4.88, 5.68, 36.72], [4.89, 5.67, 34.36], [3.18, 3.99, 34.35], [3.18, 4.03, 31.99], [4.9, 5.69, 32.05], [8.28, 9.05, 48.59], [6.58, 7.36, 48.56], [6.58, 7.36, 46.25], [8.28, 9.05, 46.24], [8.28, 9.05, 43.87], [6.58, 7.36, 43.87], [6.58, 7.36, 41.49], [8.28, 9.05, 41.49], [8.28, 9.05, 39.11], [6.58, 7.36, 39.11], [6.58, 7.36, 36.72], [8.28, 9.05, 36.72], [8.29, 9.05, 34.34], [6.58, 7.37, 34.36], [6.62, 7.34, 32.01], [8.28, 9.06, 32.04], [4.77, 9.05, 48.59], [3.06, 7.36, 48.56], [3.06, 7.36, 46.25], [4.76, 9.05, 46.24], [4.77, 9.05, 43.87], [3.06, 7.36, 43.87], [3.06, 7.36, 41.49], [4.77, 9.05, 41.49], [4.77, 9.05, 39.11], [3.06, 7.36, 39.11], [3.06, 7.36, 36.72], [4.77, 9.05, 36.72], [4.77, 9.03, 34.38], [3.07, 7.37, 34.36], [3.07, 7.35, 32.02], [4.76, 9.02, 32.11]], "largest_force_eV_per_A": 0.066}, "run_times": ["structure search with the learned potential PET-MAD and D3 (216 atoms): 443 s on 16 vCPUs (AMD EPYC).", "r²SCAN+rVV10 potentials and edges of a bulk crystal in our DFT code, 2 runs (2 to 8 atoms): 4 to 8 s each on 16 vCPUs (AMD EPYC).", "HSE06 band edges of a bulk crystal in our DFT code, 2 runs (2 to 8 atoms): 9 to 21 s each on 16 vCPUs (AMD EPYC).", "r²SCAN+rVV10 relaxation of a slab in our DFT code, 3 runs (88 to 216 atoms): 77 to 2,355 s each on 16 vCPUs (AMD EPYC, Intel Xeon).", "r²SCAN+rVV10 single point of a slab in our DFT code, 3 runs (88 to 216 atoms): 74 to 1,355 s each on 16 vCPUs (Intel Xeon)."]}